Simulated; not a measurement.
{"reaction": "WBr5 + SiF2 → W(SiBrF2)Br4", "what": "Insertion in the gas: SiF2 inserts into the W–Br bond.", "about": "One reaction of two uncharged molecules in the gas. The first is a precursor for atomic layer or chemical vapour deposition, a fragment of one or the product of its earlier exchanges, and the other a co-reactant, etchant, by-product or radical that it may meet. Such reactions run where doses overlap, and are only analogues of those on a surface. The reaction was listed by rule, so the same pair may react faster in another way, and its molecules may never have been made. Each is taken as a monomer, though some, such as BH3 and many of Al's, dimerise. Formulas show which atoms are joined, and no multiple bonds.", "method": {"program": "PySCF 2.15.1, in Gaussian basis sets with density fitting. Elements beyond Kr have scalar-relativistic core potentials, and lighter ones no relativity.", "search": "The learned potential OrbMol-v2 searched each molecule's shapes, conformers and spins. It sought the path from random guesses with the bonds half made, and by drawing the free molecules together, and followed each saddle down on both sides. Isomers of one complex are taken to interconvert freely.", "structures": "The lowest few forms of each molecule and the lowest path's saddles were relaxed in ωB97X-D3(BJ), in def2-TZVP with def2-SVP on C and H. So were that path's intermediates, and the reactants' complex and the deepest one where the potential binds them by over 34 kJ/mol, in one whole spin. That functional also gave the harmonic vibrations (by finite differences), the dipoles, the Mayer bond orders and the Hirshfeld charges, whose free atoms are spherical, spin-restricted Hartree–Fock ones.", "energies": "Single points on those structures in def2-TZVPD, with no counterpoise correction. ωB97M-V is the main method, and each molecule has the spin that is lowest in it. Open shells are unrestricted, and so is a singlet saddle, pair's complex or molecule with a partly filled d shell, where ωB97X-D3(BJ) finds that lower. Those states were tested for stability only in that functional, from which the others start. The d⁰ molecules of Cr, Ru and Os were tested too, unless a doubt says otherwise, but are taken as open shells only where all four functionals prefer that by 8 kJ/mol or more, since exact exchange favours it. Other singlet molecules are restricted and untested. r²SCAN has no exact exchange, and usually puts barriers too low. Spin–orbit coupling is left out, but for the levels of free O, OH and halogen atoms, which are from separate first-order PBE0 runs in our DFT code.", "thermal_terms": "Ideal gases at 1 bar, of rigid rotors with unscaled harmonic vibrations, each in one conformer. The entropy of modes under about 100 cm⁻¹ is damped by Grimme's formula. All the methods share these terms.", "rates": "Transition-state theory from the free reactants over each saddle, with Eckart's tunnelling. That is in series with their meeting, as hard spheres 5 Å across, and with the products' parting, by detailed balance with such a meeting (or for a single product, with its falling apart at kT/h). They're forward rates, in the limit of high pressure, with any complex in a steady state. An error of 10 kJ/mol changes one eightfold at 300 °C. The shared entropies' error can be tenfold too, and isn't in the spread."}, "known_errors": ["Against measurements on small molecules, ωB97M-V missed three of our five marks. Its reaction enthalpies are off by 7 kJ/mol on average (8%) in 27 cases with no transition metal, which passed, and by 20 (24%) in 14 with one, which missed. Its 16 rates of abstraction are off threefold on average, which passed. Its 12 other rates are off twentyfold, and their changes between like cases by 106%, which missed. The worst are its only two of transition metals: Ti(NMe2)4 with NH3 is ten million times too slow, for no known reason, and Fe(CO)4 with H2, which changes spin, 20,000 times too fast. Its 20 activation energies are off by 7 kJ/mol (42%), which missed. In that order CCSD(T), which lacks that Ti case, is off by 6%, 16%, elevenfold, eightfold and 21%. Four more cases have no calculated rate. Nearly all the rates are of silanes and germanes, and none is of Mo, W, Ru, Rh or Ir, nor of an exchange between centres, a silylation, an addition to an oxo or a transfer of O.", "In 47 random cases with a rate, most of them small, a separate search from other random starts gave one over ten times higher in 1 (2%), by 300,000 times, and over ten times lower in 2.", "DFT refines only the potential's lowest saddle for a stage, unless that fails. "], "molecules": {"WBr5": {"spin": "doublet", "reacting_bonds": ["W–Br 2.39 Å, order 1.20"], "charges_e": ["W +0.39"], "dipole_D": 1.19, "symmetry_number": 2}, "SiF2": {"spin": "singlet", "dipole_D": 1.09, "symmetry_number": 2}, "W(SiBrF2)Br4": {"spin": "doublet", "reacting_bonds": ["W–Si 2.47 Å, order 0.91", "Si–Br 2.24 Å, order 1.02"], "charges_e": ["W +0.26", "Si +0.37"], "dipole_D": 1.15, "symmetry_number": 1}}, "the_parted_bond_in_the_product": "W–Br 2.90 Å, order 0.34", "reaction_enthalpy_at_298_K_kJ_mol": {"ωB97M-V": -149.2, "PW6B95-D3(BJ)": -156.9, "PBE0-D3(BJ)": -166.0, "r²SCAN-D4": -163.4, "range": "16.8 kJ/mol, 11% of their mean size", "signs": "agree"}, "of_which_zero_point_kJ_mol": 7.9, "reaction_entropy_at_298_K_J_mol_K": -180.6, "ωB97M-V_reaction_free_energy_at_1_bar_kJ_mol": {"100 °C": -81.1, "200 °C": -62.3, "300 °C": -43.5, "400 °C": -24.8}, "paths": [{"whole_spin": "doublet", "tries": 64, "path": "The lowest found. A lower one may exist.", "stages": [{"no_barrier": "On the potential the free reactants can fall together into the product with no barrier. ωB97X-D3(BJ) single points at 25 places on that approach, from +2 to -207 kJ/mol over those molecules in their lowest spins, show none over 4 kJ/mol, though one between two of them wouldn't show, and that functional and basis tend to bind more than ωB97M-V does."}], "lowest_complexes_found": [{"what": "the reactants' complex", "enthalpy_over_the_free_reactants_at_298_K_kJ_mol": {"ωB97M-V": -28.2, "PW6B95-D3(BJ)": -35.0, "PBE0-D3(BJ)": -30.3, "r²SCAN-D4": -34.3, "range": "6.8 kJ/mol, 21% of their mean size", "signs": "agree"}, "entropy_at_298_K_J_mol_K": -168.4, "parting": ["W–Br 2.58 Å, order 0.69"], "forming": ["W–Si 3.35 Å, order 0.03", "Si–Br 2.65 Å, order 0.49"], "other_bonds_between_the_two": ["W–F 2.22 Å, order 0.28"], "charge_on_the_first_reactants_atoms_e": 0.08, "spin_on_them": 0.97}]}], "rates": {"no_saddle": "The methods enter only by the reaction's free energy, so their agreement says nothing of the rate's error.", "°C": [100, 200, 300, 400], "log10_rate_constant_cm3_per_molecule_and_s": {"hard spheres": [-9.5, -9.5, -9.4, -9.4]}, "ωB97M-V_log10_chance_per_collision": [0.0, 0.0, 0.0, 0.0], "ωB97M-V_limited_at_300_°C_by": "the reactants' meeting, so this is only a ceiling, and the need to line up can make the real rate far lower"}, "doubts": ["A single product has to lose its energy in collisions, so at a reactor's low pressure the rate can be far lower, or the product may fall apart in another way.", "An open 5d shell has strong spin–orbit coupling, which is left out, and can move these energies by tens of kJ/mol."], "notes_on_the_results": {"doubts": ["In the product an atom bridges the metal and a Si (Si–Br 2.24 Å, order 1.02), which its formula doesn't show."]}, "run_times": ["search over shapes, conformers and spins, with the learned potential OrbMol-v2, 3 runs (3 to 9 atoms): 10 to 30 s each on 4 vCPUs (AMD EPYC).", "ωB97X-D3(BJ) relaxations and vibrations, and single points in four functionals, in PySCF, 2 runs (6 to 9 atoms): 6,955 to 7,098 s each on 16 vCPUs (AMD EPYC).", "ωB97X-D3(BJ) relaxations and vibrations, and single points in four functionals, in PySCF (3 atoms): 40 s on 4 vCPUs (AMD EPYC).", "search for a reaction's path, with the learned potential OrbMol-v2 (9 atoms): 159 s on 16 vCPUs (AMD EPYC).", "ωB97X-D3(BJ) single points along a path, in PySCF (9 atoms): 6,341 s on 16 vCPUs (AMD EPYC).", "ωB97X-D3(BJ) relaxation of a complex, its vibrations, and single points in four functionals, in PySCF (9 atoms): 7,280 s on 16 vCPUs (AMD EPYC)."]}